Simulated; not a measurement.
{"property": "nucleation of a metal on a surface: a small cluster, flat against heaped", "metal": "W", "atoms": 6, "substrate": "bare hexagonal La₂O₃(0001)", "series": ["W clusters on bare hexagonal La₂O₃(0001), by the number of atoms", "Clusters of 6 atoms on bare hexagonal La₂O₃(0001), by the metal", "Clusters of 6 W atoms, by the substrate"], "slab": "The slab was cut from the bulk crystal, with 2 layers of five planes, of which the lowest is held. Its back is bare and relaxed. Its cell has 90 atoms.", "method": "Plane-wave PAW DFT, with a dipole correction, a 2×2 k-mesh and 0.03 eV of Gaussian smearing, from which the energies are extrapolated to none. r²SCAN+rVV10 (cutoff 570 eV) chose the structures. PBEsol (510 eV) and rev-vdW-DF2 (510 eV) relaxed those again wherever they give a value, with no wider search. All are on r²SCAN+rVV10's lattice. HSE06+D3(BJ) (510 eV) gives single points on r²SCAN+rVV10's structures. In the DFT code each final energy had a search for lower electronic states with collinear spins, which doesn't try every magnetic order. There is no spin–orbit, zero-point or thermal term, and no vibrations were calculated. The free atom is in each method's lowest state, which needn't be the real atom's.", "search": "The learned potentials PET-MAD-S v1.6.0 and PET-OMat-S v1.0.0 (with D3) and a third one relaxed 506 random, grown and altered starts, and any that split or came within 4.3 Å of its periodic image was dropped. r²SCAN+rVV10 at 450 eV on a 1×1 k-mesh shifted off Γ began to relax 21 of their low structures, and went on with 7, of which 3 had the full settings. A potential also chose some of the relaxations' steps, but every structure here ends on DFT's own forces (at most 0.06 eV/Å, or 0.08 in the other relaxed methods).", "definitions": "A cluster is heaped if an atom sits on top of others, or stands over 1.2 Å above one and clearly further from the slab, so an upright one counts. Any other is called flat, and can be tilted, puckered or even three-dimensional. Either may be a saddle. One under which a bond of the slab has parted counts apart, as reacted. Reactions, alloying and defects weren't searched for. But for their difference, the energies are of the lower of flat and heaped, and a positive binding is a gain.", "known_errors": "This method missed our own marks against measurements. In r²SCAN+rVV10, dimers' binding on metals had a median error of 47% (0.09 eV; always guessing the measured median gives 34%), too strong in 6 of 14, with the right sign in 10 of 11 changes over 0.1 eV. Lone atoms' binding, nearly all on metals, had a median error of 26% (0.53 eV; always guessing the measured median gives 15%), too strong in 21 of 26, with the right sign in 48 of 62 changes over 0.1 eV. Whether the flat cluster of six is the lower gave the observed wetting in 50 of 59 pairs, and wrongly said 'wets' in 9 and 'does not wet' in 0, while guessing that metals alone are wetted gets 50. No nitride, silica or passivated face was among these. A search of twice the effort from another seed, on 25 random pairs of this sort, ended over 0.1 eV lower for 8 of 129 structures and as much higher for 1 (by at most 1.2 eV, or 11% of that one's binding against free atoms). It found 6 forms that the first hadn't, and missed 3. With a denser mesh (and a metal one layer thicker) or a wider sheet, the binding per atom of 12 clusters of four against free atoms moved by at most 0.09 eV (2%). Heaped less flat moved by at most 0.11 eV (10% of its mean size), but for one case whose new search missed the lowest heap, by 2.0 eV.", "doubts": ["Some of these results are doubtful; see the notes after them."], "note": "Its flat form's atoms differ in height by 0.9 Å, so that form isn't a level layer.", "energies_eV": {"heaped less flat, for the whole cluster (positive if flat is lower)": {"r²SCAN+rVV10": -0.87, "PBEsol": -0.67, "rev-vdW-DF2": -0.71, "HSE06+D3(BJ)": -0.31}, "binding per atom, against lone adatoms": {"r²SCAN+rVV10": 3.19, "PBEsol": 3.08, "rev-vdW-DF2": 3.08, "HSE06+D3(BJ)": 3.03}, "binding of the last atom, against a lone adatom": {"r²SCAN+rVV10": 4.34, "PBEsol": 4.16, "rev-vdW-DF2": 4.06}, "energy per atom over the bulk metal": {"r²SCAN+rVV10": 2.98, "PBEsol": 2.88, "rev-vdW-DF2": 2.77}, "binding per atom, against free atoms": {"r²SCAN+rVV10": 5.37, "PBEsol": 6.26, "rev-vdW-DF2": 5.96, "HSE06+D3(BJ)": 5.24}, "binding against two clusters, of 4 and 2 atoms": {"r²SCAN+rVV10": 5.11, "rev-vdW-DF2": 4.99, "HSE06+D3(BJ)": 4.68}, "binding against two clusters, of 3 and 3 atoms": {"r²SCAN+rVV10": 4.83, "PBEsol": 5.19, "rev-vdW-DF2": 4.96}}, "agreement_on_the_sign": {"heaped less flat, for the whole cluster (positive if flat is lower)": "all 4 methods agree", "binding per atom, against lone adatoms": "all 4 methods agree"}, "reacted_over_the_lowest_intact_in_r²SCAN+rVV10_eV": -0.08, "structures_in_r²SCAN+rVV10": {"surface_cell_ang": [[11.79, 0.0], [-5.89, 10.21]], "flat": {"shape": "three-dimensional", "raised_atoms": 0, "distances_between_neighbours_ang": [2.31, 2.33, 2.45, 2.48, 2.5, 2.51, 2.52, 2.75, 2.78], "each_atom's_nearest_in_the_slab_ang": ["O 2.00", "O 2.11", "O 2.08", "O 2.04", "O 2.01", "O 2.08"], "heights_over_the_clean_slab's_highest_atom_but_H_ang": [1.79, 1.07, 1.95, 1.79, 1.82, 1.96], "largest_move_of_a_slab_atom_but_H_ang": 1.04, "bader_charge_e": 1.03, "atoms'_Hirshfeld_moments_muB": [-0.1, 0.0, 0.0, 0.1, 0.1, -0.1], "moment_of_the_cell_muB": 0.0, "highest_filled_and_lowest_empty_level_on_the_mesh_from_the_vacuum_eV": [-4.02, -3.55], "binding_within_the_cluster_lifted_off_and_frozen_eV": 20.94, "binding_of_that_frozen_cluster_to_the_slab_eV": 10.39, "distance_to_its_periodic_image_ang": 6.8, "atoms_from_its_middle_ang": ["W -0.85 -2.28 0.06", "W 0.54 -0.02 -0.66", "W 1.47 -2.11 0.22", "W -1.86 0.03 0.06", "W -0.80 2.30 0.09", "W 1.50 2.08 0.23"], "nearest_slab_atoms_ang": ["O -1.61 -3.55 -1.28", "O -1.54 3.58 -1.26", "O -3.39 -0.02 -1.29", "O 2.28 3.38 -1.19", "O 2.46 -3.21 -1.25", "O 0.56 -0.02 -2.76", "La -1.52 -1.24 -2.68", "La 0.44 2.38 -2.66", "La 2.70 -1.08 -2.56", "La 0.50 -4.44 -2.09"]}, "heaped": {"shape": "three-dimensional", "raised_atoms": 3, "distances_between_neighbours_ang": [2.39, 2.39, 2.4, 2.44, 2.44, 2.45, 2.5, 2.5, 2.5, 2.8, 2.8, 2.81], "each_atom's_nearest_in_the_slab_ang": ["O 4.34", "O 4.35", "O 4.34", "O 2.02", "O 2.02", "O 2.02"], "heights_over_the_clean_slab's_highest_atom_but_H_ang": [4.27, 4.27, 4.27, 2.02, 2.02, 2.02], "largest_move_of_a_slab_atom_but_H_ang": 0.32, "bader_charge_e": 0.35, "atoms'_Hirshfeld_moments_muB": [0.3, 0.3, 0.3, 0.2, 0.2, 0.2], "moment_of_the_cell_muB": 2.0, "highest_filled_and_lowest_empty_level_on_the_mesh_from_the_vacuum_eV": [-3.36, -2.8], "binding_within_the_cluster_lifted_off_and_frozen_eV": 24.76, "binding_of_that_frozen_cluster_to_the_slab_eV": 7.45, "distance_to_its_periodic_image_ang": 9.3, "atoms_from_its_middle_ang": ["W 0.97 0.99 1.12", "W -1.34 0.34 1.13", "W 0.37 -1.33 1.12", "W 1.24 -0.66 -1.13", "W -1.20 -0.74 -1.12", "W -0.05 1.41 -1.12"], "nearest_slab_atoms_ang": ["O 2.09 -1.23 -2.86", "O -2.11 -1.20 -2.86", "O 0.02 2.43 -2.86", "La 1.99 1.16 -3.75", "La -2.00 1.14 -3.75", "La 0.01 -2.31 -3.75"]}, "reacted": {"shape": "three-dimensional", "distances_between_neighbours_ang": [2.29, 2.44, 2.46, 2.47, 2.48, 2.51, 2.53, 2.58, 2.61, 2.79, 2.92, 2.97], "each_atom's_nearest_in_the_slab_ang": ["O 2.10", "O 1.99", "O 4.39", "O 1.93", "O 2.03", "O 4.17"], "heights_over_the_clean_slab's_highest_atom_but_H_ang": [1.45, 1.91, 3.8, 1.7, 1.82, 3.56], "slab_bonds_parted": {"La–O": 2}, "largest_move_of_a_slab_atom_but_H_ang": 1.49, "bader_charge_e": 0.55, "atoms'_Hirshfeld_moments_muB": [0.6, 0.3, 0.5, 0.1, -0.1, 0.1], "moment_of_the_cell_muB": 2.0, "highest_filled_and_lowest_empty_level_on_the_mesh_from_the_vacuum_eV": [-3.53, -2.99], "distance_to_its_periodic_image_ang": 8.3, "atoms_from_its_middle_ang": ["W 0.81 -0.89 -0.92", "W -1.67 -0.74 -0.46", "W 0.19 0.48 1.42", "W -0.84 1.57 -0.67", "W 1.66 1.37 -0.55", "W -0.15 -1.77 1.19"], "nearest_slab_atoms_ang": ["O -2.01 2.83 -1.55", "O -2.94 -1.32 -1.88", "O 2.96 2.19 -1.87", "O 1.01 -1.46 -2.93", "La 0.90 0.94 -3.40", "La -3.06 1.05 -2.97", "La -1.06 -2.59 -3.04"]}}, "states_in_HSE06+D3(BJ)": {"flat": {"moment_of_the_cell_muB": 0.0, "highest_filled_and_lowest_empty_level_on_the_mesh_from_the_vacuum_eV": [-4.09, -3.3]}, "heaped": {"moment_of_the_cell_muB": 2.0, "highest_filled_and_lowest_empty_level_on_the_mesh_from_the_vacuum_eV": [-3.4, -2.5]}, "clean slab": {"band_edges_from_the_vacuum_on_a_3x3_mesh_through_Gamma_eV": [-6.39, -1.05]}, "D3's_part_of_heaped_less_flat_which_can_jump_with_coordination_eV": 1.39}, "lone_adatom": {"binding_against_the_free_atom_eV": {"r²SCAN+rVV10": 2.17, "PBEsol": 3.19, "rev-vdW-DF2": 2.88, "HSE06+D3(BJ)": 2.21}, "in_r²SCAN+rVV10": {"each_atom's_nearest_in_the_slab_ang": ["O 1.89, O 1.89"], "heights_over_the_clean_slab's_highest_atom_but_H_ang": [1.25], "largest_move_of_a_slab_atom_but_H_ang": 0.7, "bader_charge_e": 0.47, "atoms'_Hirshfeld_moments_muB": [0.0], "moment_of_the_cell_muB": 0.0, "highest_filled_and_lowest_empty_level_on_the_mesh_from_the_vacuum_eV": [-3.32, -2.11]}}, "free_atom's_unpaired_electrons": {"r²SCAN+rVV10": 6.0, "PBEsol": 6.0, "rev-vdW-DF2": 6.0, "HSE06+D3(BJ)": 6.0}, "bulk_metal_cohesive_energy_eV": {"r²SCAN+rVV10": 8.35, "PBEsol": 9.14, "rev-vdW-DF2": 8.73}, "clean_slab_in_r²SCAN+rVV10": {"band_edges_from_the_vacuum_on_a_3x3_mesh_through_Gamma_eV": [-5.77, -1.35]}, "other_runs": "Those of the lone adatom, the clean slab and the other references are in this pair's record of two atoms, and each smaller cluster's in its own.", "notes_on_the_results": {"doubts": ["With 6 W a reacted structure lies lower in r²SCAN+rVV10, so the intact ones that the energies use are only metastable.", "The program questioned the state or energy of the heaped cluster in rev-vdW-DF2 (unconfirmed_state)."]}, "run_times": ["relaxations with a learned potential, and not DFT, 5 runs (96 atoms): 1 to 27 s each on one shared H100.", "search for a cluster's structures on the learned potential PET-MAD-S v1.6.0 (96 atoms): 807 s on 8 vCPUs (AMD EPYC).", "search for a cluster's structures on the learned potential PET-OMat-S v1.0.0 (96 atoms): 577 s on 8 vCPUs (AMD EPYC).", "r²SCAN+rVV10 points of a first look at a cluster, in the DFT code, 10 runs (96 atoms): 608 to 2,148 s each on 8 vCPUs (AMD EPYC, AMD EPYC 9755, Intel Xeon).", "r²SCAN+rVV10 points of a first look at a cluster (first steps chosen on PET-OMat-S v1.0.0, corrected to them), in the DFT code, 7 runs (96 atoms): 471 to 3,570 s each on 8 vCPUs (AMD EPYC, AMD EPYC 9755, Intel Xeon).", "r²SCAN+rVV10 points of a first look at a cluster (first steps chosen on PET-MAD-S v1.6.0, corrected to them), in the DFT code, 4 runs (96 atoms): 673 to 1,586 s each on 8 vCPUs (AMD EPYC, Intel Xeon).", "r²SCAN+rVV10 points that relax a cluster, in the DFT code, 3 runs (96 atoms): 100 to 434 s each on 8 vCPUs (AMD EPYC).", "r²SCAN+rVV10 points that relax a cluster (first steps chosen on PET-OMat-S v1.0.0, corrected to them), in the DFT code, 2 runs (96 atoms): 653 to 1,034 s each on 8 vCPUs (AMD EPYC).", "r²SCAN+rVV10 points that relax a cluster (first steps chosen on PET-MAD-S v1.6.0, corrected to them), in the DFT code, 2 runs (96 atoms): 483 to 3,636 s each on 8 vCPUs (Intel Xeon).", "r²SCAN+rVV10 points that relax a cluster, with the search for lower states, in the DFT code (96 atoms): 2,123 s on 16 vCPUs (AMD EPYC).", "r²SCAN+rVV10 points that relax a cluster, with the search for lower states (first steps chosen on PET-OMat-S v1.0.0, corrected to them), in the DFT code (96 atoms): 1,904 s on 16 vCPUs (Intel Xeon).", "r²SCAN+rVV10 points that relax a cluster, with the search for lower states (first steps chosen on PET-MAD-S v1.6.0, corrected to them), in the DFT code (96 atoms): 1,706 s on 16 vCPUs (AMD EPYC).", "PBEsol points that relax a cluster, with the search for lower states, in the DFT code (96 atoms): 1,033 s on 16 vCPUs (Intel Xeon).", "rev-vdW-DF2 points that relax a cluster, with the search for lower states, in the DFT code (96 atoms): 2,285 s on 16 vCPUs (Intel Xeon).", "HSE06+D3(BJ) single point of a cluster on its slab, with the search for lower states, in the DFT code, 2 runs (96 atoms): 154 to 235 s each on one H100.", "r²SCAN+rVV10 single points of a cluster lifted off its slab, with the search for lower states, in the DFT code, 2 runs (6 atoms): 411 to 487 s each on 8 vCPUs (AMD EPYC, Intel Xeon).", "PBEsol points that relax a cluster, with the search for lower states (first steps chosen on PET-OMat-S v1.0.0, corrected to them), in the DFT code (96 atoms): 2,154 s on 16 vCPUs (Intel Xeon).", "rev-vdW-DF2 points that relax a cluster, with the search for lower states (first steps chosen on PET-OMat-S v1.0.0, corrected to them), in the DFT code (96 atoms): 2,954 s on 16 vCPUs (Intel Xeon)."]}